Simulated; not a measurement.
{"material": "Fm-3m NiSi₂(110) on P4/nmm Bi₂OS₂(001)", "family": "metals on semiconductors and insulators", "design": {"substrate": "Bi2OS2", "film": "NiSi2", "fit": 1}, "method": "One abrupt interface between two stoichiometric slabs in vacuum, at 0 K, with the film strained to the substrate. Indices are on the axes of each space group's standard setting. Each crystal was relaxed beforehand in r²SCAN+rVV10 in VASP. The learned potential PET-MAD ranked its faces and endings, and with D3 chose the arrangement, and but for magnetic metals and some other magnets set the film's thinning and inner displacements and each slab's far face, which DFT holds as they are. r²SCAN+rVV10 in our DFT code (PAW, 480 eV, dipole correction) relaxed up to 6 Å on each side of the interface, and the same atoms of each slab alone, for up to three pairs of endings. The values are those of the pair with the highest work of separation less the cost of its two cuts, which is the potential's less what the bare slabs gain in DFT. Band edges are those of the unstrained bulk crystals in HSE06, plus any spin–orbit shift, lined up by the atoms' potentials in each slab's middle, and followed to the interface along any field there. The spin–orbit shifts of Bi₂OS₂ are HSE06's own, on that build. They're how far the whole zone's edges move, against the mean potential, when the coupling is turned on.", "check_against_measurements": {"summary": "The barriers were compared with published measurements on 249 pairs, whatever face was measured and with a pair's two barriers related by its measured gap, and were 0.45 eV off for electrons and 0.53 for holes (root mean square), with the largest misses on wide gaps. Their differences between two substrates under one metal beat predicting none, though for electrons only narrowly without the gaps of over 5 eV, but those between two metals on one substrate didn't: they were 0.44 eV off against 0.38, though 70% of those measured at 0.2 eV or more had the right sign. The works were compared with those of 62 pairs, mostly from liquid drops on ceramics or glass and then raised by 28% (the median by which the solid metals' calculated surface energies exceed their liquids' measured surface tensions), and were 0.76 J/m² too high on average, most of all on nitrides, SiC and diamond, and their differences were worse than predicting none (1.04 against 0.54 J/m²). The dipole is unchecked. Where two metals' barriers were calculated to differ by 0.65 eV or more, the measured difference was typically a third of that, so a ranking of metals is the calculation's, and may not hold in real contacts. The 25 electron barriers that were calculated at 0.6 eV or less, with 1.5 eV or more for holes, were 0.5 eV too low on average. About a fifth of the library was added after this comparison: most of its magnets, ordered alloys and semimetals, every crystal of over 24 atoms, and those with Pr, Nd or a noble gas. Eleven electron barriers with those metals, seven of them Cr's, were then 0.77 eV off, or 0.43 without Cr on BN, which was 2.2 eV too low. Three more were stopped unfinished.", "properties": {"electron barrier": {"bar": "missed, with an error in a change of substrate of 0.63 eV, against a bar of 0.40 and 1.31 for predicting no change", "least_change_taken_as_resolved": "0.65 eV"}, "hole barrier": {"bar": "missed, with an error in a change of substrate of 0.80 eV, against a bar of 0.40 and 1.71 for predicting no change", "least_change_taken_as_resolved": "0.8 eV"}}, "failed": {"a barrier's change between two metals on one substrate": "an error of 0.44 eV, against a bar of 0.40 and 0.38 for predicting no change", "work of separation": "an error in a change of 1.04 J/m², against a bar of 0.45 and 0.54 for predicting no change"}}, "known_limit": "Against measurements of liquid metals on crystals with a gap, this method's works of separation did worse than predicting no change. They are those of ideal, clean faces, and can be many times the measured ones, above all on diamond, SiC and nitrides.", "warnings": ["Nothing tests how far the two crystals would react in time, or whether this interface could be grown. Other faces, endings or oxygen contents can give very different values."], "caution": "Some of these results are doubtful; see the notes after them.", "substrate": {"formula": "Bi2OS2", "space_group": "P4/nmm", "lattice_lengths_A": [3.951, 3.951, 13.92], "face": "(001)", "cells_in_the_ending": 1, "outer_planes_before_relaxing": "S, Bi at 0.4 Å, S at 2.9 Å", "on_the_relaxed_bare_face": "each element's outermost atom lies at a depth of 0.0 Å for S, 0.4 Å for Bi and 5.4 Å for O", "hse06_gap_eV": 0.66, "r2scan_rvv10_gap_without_spin_orbit_coupling_eV": 1.16, "spin_orbit_coupling_included": true, "bare_ionisation_energy_eV": 5.45, "bare_electron_affinity_eV": 4.79}, "film": {"formula": "NiSi2", "space_group": "Fm-3m", "lattice_lengths_A": [5.375, 5.375, 5.375], "face": "(110)", "cells_in_the_ending": 1, "outer_planes_before_relaxing": "NiSi₂, NiSi₂ at 1.9 Å", "on_the_relaxed_bare_face": "each element's outermost atom lies at a depth of 0.0 Å for Si and 0.1 Å for Ni", "note": "The lattice lengths are the unstrained crystal's, and the bare levels the strained film's.", "bare_work_function_eV": 4.73}, "fit": "3 cells of NiSi₂(110) on 4 of Bi₂OS₂(001), with [001] along [110], in 62.4 Å² and 143 atoms; the film is strained by +4.0% and −2.0% in the plane and −0.7% along its normal", "values": {"electron_barrier_eV": null, "hole_barrier_eV": null, "work_of_separation_J_per_m2": 0.63, "shortest_distance_across_A": 2.18, "interface_dipole_eV": null}, "standard_errors": {"electron_barrier_eV": null, "hole_barrier_eV": null, "interface_dipole_eV": null}, "definitions": {"electron_barrier_eV": "The substrate's conduction edge less the Fermi level.", "hole_barrier_eV": "The Fermi level less the substrate's valence edge.", "work_of_separation_J_per_m2": "The energy to part the interface into two relaxed slabs, with the film still strained.", "shortest_distance_across_A": "The shortest distance between an atom of the substrate and one of the film.", "interface_dipole_eV": "How far joining raises the film's levels against the substrate's, from where a common vacuum level puts them.", "standard_errors": "Rough allowances for tied endings, a field in a slab, charge in r²SCAN's bands or a semimetal's gap on the k-mesh. They aren't statistical, and leave out the method's own error."}, "search": ["the learned potential PET-MAD, with D3's dispersion, relaxed 32 placings, and has a work of separation of 0.55 J/m² for this one", "Bi₂OS₂ ends, before relaxing and in one cell of its face, in S, Bi at 0.4 Å, S at 2.9 Å", "NiSi₂ ends, before relaxing and in one cell of its face, in NiSi₂, NiSi₂ at 1.9 Å"], "other_endings": [], "bonding": "shortest distance across 2.18 Å (Si–S, the film's atom first); contacts within 1.17 times their covalent radii and 0.7 Å of both atoms' shortest: Si–S 3.2 per nm² at 2.18–2.19 Å, Ni–S 1.6 per nm² at 2.38 Å", "structure": {"cell_A": [[3.951, 3.951, 0.0], [-7.902, 7.902, 0.0], [0.0, 0.0, 53.76]], "symbols": "S Bi S Bi O O Bi S Bi S S Bi S Bi O O Bi S Bi S S Bi S Bi O O Bi S Bi S S Bi S Bi O O Bi S Bi S S Bi S Bi O O Bi S Bi S S Bi S Bi O O Bi S Bi S S Bi S Bi O O Bi S Bi S S Bi S Bi O O Bi S Bi S Ni Si Si Ni Si Si Ni Si Si Ni Si Si Ni Si Si Ni Si Si Ni Si Si Ni Si Si Ni Si Si Ni Si Si Ni Si Si Ni Si Si Ni Si Si Ni Si Si Ni Si Si Ni Si Si Ni Si Si Ni Si Si Ni Si Si Ni Si Si Ni Si Si", "substrate_atoms": 80, "positions_from_the_learned_potential_A": [[-3.95, 5.93, 7.4], [-1.98, 3.95, 7.74], [-1.97, 3.95, 10.23], [-3.95, 5.93, 11.56], [-3.95, 3.95, 12.82], [-1.98, 5.93, 12.82], [-1.98, 3.95, 14.07], [-3.95, 5.93, 15.42], [-3.95, 5.93, 17.93], [-1.98, 3.95, 18.29], [-3.95, 5.93, 21.27], [-1.98, 3.95, 21.63], [-1.98, 3.95, 24.13], [-3.95, 5.93, 25.48], [-3.95, 3.95, 26.74], [-1.98, 5.93, 26.74], [-1.98, 3.95, 27.99], [-3.98, 5.99, 29.36], [-3.47, 6.27, 31.78], [-1.97, 3.95, 31.74], [-3.95, 9.88, 7.4], [-1.98, 7.9, 7.74], [-1.97, 7.9, 10.23], [-3.95, 9.88, 11.56], [-3.95, 7.9, 12.82], [-1.98, 9.88, 12.82], [-1.98, 7.9, 14.07], [-3.95, 9.88, 15.42], [-3.95, 9.88, 17.93], [-1.98, 7.9, 18.29], [-3.95, 9.88, 21.27], [-1.98, 7.9, 21.63], [-1.98, 7.9, 24.13], [-3.95, 9.88, 25.48], [-3.95, 7.9, 26.74], [-1.98, 9.88, 26.74], [-1.98, 7.9, 27.99], [-3.92, 9.83, 29.39], [-3.91, 10.42, 31.82], [-1.73, 8.73, 33.49], [0.0, 1.98, 7.4], [-5.93, 7.9, 7.74], [-5.93, 7.9, 10.23], [0.0, 1.98, 11.56], [0.0, 0.0, 12.82], [1.98, 1.98, 12.82], [-5.93, 7.9, 14.07], [0.0, 1.98, 15.42], [0.0, 1.98, 17.93], [-5.93, 7.9, 18.29], [0.0, 1.98, 21.27], [-5.93, 7.9, 21.63], [-5.93, 7.9, 24.13], [0.0, 1.98, 25.48], [0.0, 0.0, 26.74], [1.98, 1.98, 26.74], [-5.93, 7.9, 27.99], [0.08, 1.95, 29.35], [0.05, 2.24, 31.9], [-5.31, 8.35, 32.63], [0.0, 5.93, 7.4], [1.97, 3.95, 7.74], [1.98, 3.95, 10.23], [0.0, 5.93, 11.56], [0.0, 3.95, 12.82], [1.98, 5.93, 12.82], [1.98, 3.95, 14.07], [0.0, 5.93, 15.42], [0.0, 5.93, 17.93], [1.98, 3.95, 18.29], [0.0, 5.93, 21.27], [1.98, 3.95, 21.63], [1.98, 3.95, 24.13], [0.0, 5.93, 25.48], [0.0, 3.95, 26.74], [1.98, 5.93, 26.74], [1.98, 3.95, 27.99], [-0.05, 5.96, 29.25], [-0.31, 6.12, 31.74], [1.91, 4.13, 31.74], [-5.17, 8.2, 46.25], [2.49, 2.68, 46.36], [0.35, 0.54, 46.36], [3.39, 3.59, 44.32], [-6.15, 7.21, 44.48], [-4.18, 9.19, 44.48], [-5.16, 8.2, 42.55], [2.4, 2.6, 42.55], [0.44, 0.63, 42.55], [3.4, 3.59, 40.68], [-6.15, 7.22, 40.68], [-4.18, 9.18, 40.68], [-5.16, 8.2, 38.78], [2.4, 2.59, 38.83], [0.44, 0.63, 38.83], [3.39, 3.6, 37.06], [-6.16, 7.27, 36.83], [-4.23, 9.19, 36.83], [-5.21, 8.25, 34.95], [2.46, 2.76, 35.05], [0.28, 0.56, 35.04], [0.1, 2.93, 46.25], [-0.15, 5.32, 46.36], [-2.28, 3.18, 46.36], [0.76, 6.22, 44.32], [-0.88, 1.94, 44.48], [1.09, 3.92, 44.48], [0.1, 2.93, 42.55], [-0.23, 5.23, 42.55], [-2.2, 3.27, 42.55], [0.76, 6.23, 40.68], [-0.88, 1.95, 40.68], [1.08, 3.91, 40.68], [0.11, 2.93, 38.83], [-0.24, 5.22, 38.84], [-2.18, 3.27, 38.83], [0.79, 6.19, 37.06], [-0.87, 1.96, 36.91], [1.07, 3.9, 36.91], [0.11, 2.91, 35.12], [-0.13, 5.29, 35.01], [-2.24, 3.17, 35.02], [-2.53, 5.57, 46.25], [-2.78, 7.95, 46.36], [-4.92, 5.81, 46.36], [-1.87, 8.86, 44.32], [-3.52, 4.58, 44.48], [-1.54, 6.55, 44.48], [-2.53, 5.57, 42.55], [-2.87, 7.86, 42.55], [-4.83, 5.9, 42.55], [-1.87, 8.86, 40.68], [-3.51, 4.59, 40.68], [-1.55, 6.55, 40.68], [-2.54, 5.57, 38.81], [-2.86, 7.89, 38.79], [-4.85, 5.89, 38.79], [-1.9, 8.89, 36.95], [-3.52, 4.52, 36.93], [-1.48, 6.56, 36.93], [-2.48, 5.52, 35.22], [-2.89, 7.78, 35.1], [-4.73, 5.92, 35.1]], "relaxed_positions_A": [[-3.95, 5.93, 7.4], [-1.98, 3.95, 7.74], [-1.97, 3.95, 10.23], [-3.95, 5.93, 11.56], [-3.95, 3.95, 12.82], [-1.98, 5.93, 12.82], [-1.98, 3.95, 14.07], [-3.95, 5.93, 15.42], [-3.95, 5.93, 17.93], [-1.98, 3.95, 18.29], [-3.95, 5.93, 21.27], [-1.98, 3.95, 21.63], [-1.98, 3.95, 24.13], [-3.95, 5.93, 25.48], [-3.95, 3.95, 26.74], [-1.98, 5.93, 26.74], [-1.98, 3.95, 27.99], [-3.96, 5.99, 29.3], [-3.56, 6.21, 31.74], [-1.93, 3.97, 31.87], [-3.95, 9.88, 7.4], [-1.98, 7.9, 7.74], [-1.97, 7.9, 10.23], [-3.95, 9.88, 11.56], [-3.95, 7.9, 12.82], [-1.98, 9.88, 12.82], [-1.98, 7.9, 14.07], [-3.95, 9.88, 15.42], [-3.95, 9.88, 17.93], [-1.98, 7.9, 18.29], [-3.95, 9.88, 21.27], [-1.98, 7.9, 21.63], [-1.98, 7.9, 24.13], [-3.95, 9.88, 25.48], [-3.95, 7.9, 26.74], [-1.98, 9.88, 26.74], [-1.98, 7.9, 27.99], [-3.92, 9.86, 29.38], [-3.88, 10.34, 31.84], [-1.74, 8.68, 33.61], [0.0, 1.98, 7.4], [-5.93, 7.9, 7.74], [-5.93, 7.9, 10.23], [0.0, 1.98, 11.56], [0.0, 0.0, 12.82], [1.98, 1.98, 12.82], [-5.93, 7.9, 14.07], [0.0, 1.98, 15.42], [0.0, 1.98, 17.93], [-5.93, 7.9, 18.29], [0.0, 1.98, 21.27], [-5.93, 7.9, 21.63], [-5.93, 7.9, 24.13], [0.0, 1.98, 25.48], [0.0, 0.0, 26.74], [1.98, 1.98, 26.74], [-5.93, 7.9, 27.99], [0.08, 1.97, 29.35], [0.06, 2.23, 31.85], [-5.34, 8.29, 32.62], [0.0, 5.93, 7.4], [1.97, 3.95, 7.74], [1.98, 3.95, 10.23], [0.0, 5.93, 11.56], [0.0, 3.95, 12.82], [1.98, 5.93, 12.82], [1.98, 3.95, 14.07], [0.0, 5.93, 15.42], [0.0, 5.93, 17.93], [1.98, 3.95, 18.29], [0.0, 5.93, 21.27], [1.98, 3.95, 21.63], [1.98, 3.95, 24.13], [0.0, 5.93, 25.48], [0.0, 3.95, 26.74], [1.98, 5.93, 26.74], [1.98, 3.95, 27.99], [-0.04, 5.96, 29.27], [-0.39, 6.15, 31.74], [2.0, 4.11, 31.79], [-5.18, 8.18, 46.31], [2.47, 2.66, 46.43], [0.33, 0.52, 46.43], [3.38, 3.57, 44.39], [-6.17, 7.19, 44.55], [-4.19, 9.17, 44.55], [-5.18, 8.18, 42.62], [2.38, 2.58, 42.61], [0.42, 0.61, 42.61], [3.38, 3.57, 40.75], [-6.16, 7.2, 40.75], [-4.2, 9.16, 40.75], [-5.18, 8.18, 38.83], [2.39, 2.58, 38.9], [0.42, 0.61, 38.89], [3.37, 3.58, 37.1], [-6.18, 7.25, 36.88], [-4.25, 9.18, 36.88], [-5.22, 8.22, 34.99], [2.44, 2.74, 35.09], [0.26, 0.55, 35.08], [0.08, 2.91, 46.31], [-0.16, 5.3, 46.43], [-2.3, 3.16, 46.43], [0.74, 6.2, 44.39], [-0.9, 1.92, 44.55], [1.07, 3.9, 44.55], [0.09, 2.91, 42.62], [-0.25, 5.21, 42.61], [-2.21, 3.25, 42.61], [0.74, 6.21, 40.75], [-0.89, 1.93, 40.75], [1.07, 3.89, 40.75], [0.09, 2.91, 38.89], [-0.25, 5.2, 38.91], [-2.2, 3.25, 38.91], [0.77, 6.18, 37.14], [-0.89, 1.94, 36.99], [1.06, 3.88, 36.98], [0.1, 2.89, 35.18], [-0.12, 5.28, 35.1], [-2.27, 3.13, 35.11], [-2.55, 5.55, 46.31], [-2.8, 7.93, 46.43], [-4.93, 5.79, 46.43], [-1.89, 8.84, 44.39], [-3.54, 4.56, 44.55], [-1.56, 6.53, 44.55], [-2.55, 5.55, 42.62], [-2.88, 7.84, 42.61], [-4.85, 5.88, 42.61], [-1.89, 8.84, 40.75], [-3.53, 4.57, 40.75], [-1.57, 6.53, 40.75], [-2.56, 5.56, 38.86], [-2.87, 7.87, 38.85], [-4.87, 5.88, 38.86], [-1.91, 8.87, 37.0], [-3.54, 4.5, 36.98], [-1.5, 6.55, 36.99], [-2.49, 5.49, 35.28], [-2.93, 7.75, 35.19], [-4.76, 5.92, 35.18]], "largest_force_eV_per_A": 0.024}, "notes_on_the_results": {"warnings": ["The joined cell has rearranged, moving an atom of S in Bi₂OS₂ by 1.6 Å, and another search could end elsewhere.", "The comparison with measurements had no search of the whole zone, and took every spin–orbit shift from r²SCAN, so it doesn't test how the edges of Bi₂OS₂ are found here."], "why_null": "Values of electron_barrier_eV, hole_barrier_eV and interface_dipole_eV that aren't known to be sound are left out."}, "run_times": ["structure search with the learned potential PET-MAD and D3 (143 atoms): 172 s on 16 vCPUs (AMD EPYC).", "r²SCAN+rVV10 potentials and edges of a bulk crystal in our DFT code (10 atoms): 5 s on 16 vCPUs (AMD EPYC).", "HSE06 band edges of a bulk crystal in our DFT code (10 atoms): 9 s on 16 vCPUs (AMD EPYC).", "r²SCAN+rVV10 relaxation of a slab in our DFT code, 3 runs (63 to 143 atoms): 49 to 756 s each on 16 vCPUs (AMD EPYC, Intel Xeon).", "r²SCAN+rVV10 single point of a slab in our DFT code (143 atoms): 263 s on 60 vCPUs (AMD EPYC).", "r²SCAN+rVV10 single point of a slab in our DFT code, 2 runs (63 to 80 atoms): 95 to 132 s each on 16 vCPUs (Intel Xeon).", "HSE06 band edges of Bi₂OS₂, at listed points and over the zone, in our DFT code (10 atoms): 23 s on 16 vCPUs (Intel Xeon).", "HSE06 band edges of Bi₂OS₂ over the zone, without and with spin–orbit coupling, each started from r²SCAN, in our DFT code (10 atoms): 63 s on 16 vCPUs (Intel Xeon)."]}